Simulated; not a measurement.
{"property": "nucleation of a metal on a surface: a small cluster, flat against heaped", "metal": "Ru", "atoms": 4, "substrate": "bare WC(0001), ending in W", "series": ["Ru clusters on bare WC(0001), ending in W, by the number of atoms", "Clusters of 4 atoms on bare WC(0001), ending in W, by the metal", "Clusters of 4 Ru atoms, by the substrate"], "slab": "The slab was cut from the bulk crystal, with 7 atomic layers, and W outermost on both sides. The lowest 3 are held at the bulk's places. Its cell has 84 atoms.", "method": "Plane-wave PAW DFT, with a dipole correction, a 3×3 k-mesh and 0.15 eV of Gaussian smearing, from which the energies are extrapolated to none. r²SCAN+rVV10 (cutoff 450 eV) chose the structures. RPBE (420 eV) and PBEsol (420 eV) relaxed those again wherever they give a value, with no wider search. All are on r²SCAN+rVV10's lattice. In the DFT code each final energy had a search for lower electronic states with collinear spins, which doesn't try every magnetic order. There is no spin–orbit, zero-point or thermal term, and no vibrations were calculated. The free atom is in each method's lowest state, which needn't be the real atom's.", "search": "The learned potentials PET-MAD-S v1.6.0 and PET-OMat-S v1.0.0 (with D3) and a third one relaxed 450 random, grown and altered starts, and any that split or came within 4.3 Å of its periodic image was dropped. r²SCAN+rVV10 at 450 eV on a 2×2 k-mesh shifted off Γ began to relax 16 of their low structures, and went on with 3, of which 3 had the full settings. A potential also chose some of the relaxations' steps, but every structure here ends on DFT's own forces (at most 0.06 eV/Å, or 0.08 in the other relaxed methods).", "definitions": "A cluster is heaped if an atom sits on top of others, or stands over 1.2 Å above one and clearly further from the slab, so an upright one counts. Any other is called flat, and can be tilted, puckered or even three-dimensional. Either may be a saddle. One under which a bond of the slab has parted counts apart, as reacted. Reactions, alloying and defects weren't searched for. But for their difference, the energies are of the lower of flat and heaped, and a positive binding is a gain.", "known_errors": "This method missed our own marks against measurements. In r²SCAN+rVV10, dimers' binding on metals had a median error of 47% (0.09 eV; always guessing the measured median gives 34%), too strong in 6 of 14, with the right sign in 10 of 11 changes over 0.1 eV. Lone atoms' binding, nearly all on metals, had a median error of 26% (0.53 eV; always guessing the measured median gives 15%), too strong in 21 of 26, with the right sign in 48 of 62 changes over 0.1 eV. Whether the flat cluster of six is the lower gave the observed wetting in 50 of 59 pairs, and wrongly said 'wets' in 9 and 'does not wet' in 0, while guessing that metals alone are wetted gets 50. No nitride, silica or passivated face was among these. A search of twice the effort from another seed, on 25 random pairs of this sort, ended over 0.1 eV lower for 8 of 129 structures and as much higher for 1 (by at most 1.2 eV, or 11% of that one's binding against free atoms). It found 6 forms that the first hadn't, and missed 3. With a denser mesh (and a metal one layer thicker) or a wider sheet, the binding per atom of 12 clusters of four against free atoms moved by at most 0.09 eV (2%). Heaped less flat moved by at most 0.11 eV (10% of its mean size), but for one case whose new search missed the lowest heap, by 2.0 eV.", "doubts": ["Some of these results are doubtful; see the notes after them."], "energies_eV": {"heaped less flat, for the whole cluster (positive if flat is lower)": {"r²SCAN+rVV10": 2.34, "RPBE": 2.25, "PBEsol": 2.67}, "binding per atom, against lone adatoms": {"r²SCAN+rVV10": 0.24, "RPBE": 0.14, "PBEsol": 0.24}, "binding of the last atom, against a lone adatom": {"r²SCAN+rVV10": 0.27, "RPBE": 0.14, "PBEsol": 0.3}, "energy per atom over the bulk metal": {"r²SCAN+rVV10": 0.46, "RPBE": 0.29, "PBEsol": 0.5}, "binding per atom, against free atoms": {"r²SCAN+rVV10": 6.21, "RPBE": 5.68, "PBEsol": 7.26}, "binding against two clusters, of 2 and 2 atoms": {"r²SCAN+rVV10": 0.52, "RPBE": 0.28, "PBEsol": 0.54}}, "agreement_on_the_sign": {"heaped less flat, for the whole cluster (positive if flat is lower)": "all 3 methods agree", "binding per atom, against lone adatoms": "all 3 methods agree"}, "structures_in_r²SCAN+rVV10": {"surface_cell_ang": [[10.07, 0.0], [-5.04, 8.72]], "flat": {"shape": "planar", "raised_atoms": 0, "distances_between_neighbours_ang": [2.59, 2.59, 2.73, 2.82, 2.82], "each_atom's_nearest_in_the_slab_ang": ["W 2.52, W 2.53, W 2.60", "W 2.52, W 2.53, W 2.60", "W 2.52, W 2.52, W 2.52", "W 2.49, W 2.49, W 2.77"], "heights_over_the_clean_slab's_highest_atom_but_H_ang": [1.93, 1.93, 1.9, 1.97], "largest_move_of_a_slab_atom_but_H_ang": 0.05, "bader_charge_e": -1.81, "atoms'_Hirshfeld_moments_muB": [-0.1, -0.1, 0.4, 0.4], "moment_of_the_cell_muB": 0.6, "work_function_eV": 4.06, "binding_within_the_cluster_lifted_off_and_frozen_eV": 8.31, "binding_of_that_frozen_cluster_to_the_slab_eV": 16.54, "distance_to_its_periodic_image_ang": 5.4, "atoms_from_its_middle_ang": ["Ru 1.21 -0.62 0.00", "Ru -1.15 0.74 0.00", "Ru -1.20 -2.08 -0.03", "Ru 1.13 1.97 0.04"], "nearest_slab_atoms_ang": ["W -0.41 2.26 -1.89", "W 2.16 0.78 -1.89", "W -0.38 -0.67 -1.95", "W -2.91 -2.11 -1.89", "W -0.38 -3.58 -1.89", "W -2.92 0.80 -1.91", "W 2.15 -2.12 -1.91", "W 2.13 3.69 -1.88", "C -1.23 -2.13 -3.30", "C 1.31 -0.66 -3.32", "C -1.23 0.80 -3.32", "C 1.30 2.26 -3.29"]}, "heaped": {"shape": "three-dimensional", "raised_atoms": 1, "distances_between_neighbours_ang": [2.53, 2.53, 2.53, 2.65, 2.65, 2.65], "each_atom's_nearest_in_the_slab_ang": ["W 2.51, W 2.51, W 2.68", "W 2.51, W 2.51, W 2.68", "W 4.28", "W 2.51, W 2.51, W 2.68"], "heights_over_the_clean_slab's_highest_atom_but_H_ang": [1.95, 1.95, 3.96, 1.95], "largest_move_of_a_slab_atom_but_H_ang": 0.08, "bader_charge_e": -1.17, "atoms'_Hirshfeld_moments_muB": [0.2, 0.2, 2.4, 0.2], "moment_of_the_cell_muB": 2.9, "work_function_eV": 4.04, "binding_within_the_cluster_lifted_off_and_frozen_eV": 9.94, "binding_of_that_frozen_cluster_to_the_slab_eV": 12.57, "distance_to_its_periodic_image_ang": 7.9, "atoms_from_its_middle_ang": ["Ru 0.76 1.32 -0.50", "Ru 0.76 -1.32 -0.50", "Ru 0.00 0.00 1.51", "Ru -1.53 0.00 -0.50"], "nearest_slab_atoms_ang": ["W -0.87 1.50 -2.40", "W 1.74 0.00 -2.40", "W -0.87 -1.51 -2.40", "W 1.69 2.92 -2.44", "W 1.69 -2.92 -2.44", "W -3.37 0.00 -2.44", "C 0.84 1.46 -3.81", "C 0.84 -1.46 -3.81", "C -1.69 0.00 -3.81"]}}, "lone_adatom": {"binding_against_the_free_atom_eV": {"r²SCAN+rVV10": 5.97, "RPBE": 5.54, "PBEsol": 7.02}, "in_r²SCAN+rVV10": {"each_atom's_nearest_in_the_slab_ang": ["W 2.47, W 2.47, W 2.47"], "heights_over_the_clean_slab's_highest_atom_but_H_ang": [1.83], "largest_move_of_a_slab_atom_but_H_ang": 0.05, "bader_charge_e": -0.6, "atoms'_Hirshfeld_moments_muB": [0.7], "moment_of_the_cell_muB": 0.8, "work_function_eV": 4.53}}, "free_atom's_unpaired_electrons": {"r²SCAN+rVV10": 4.0, "RPBE": 4.0, "PBEsol": 4.0}, "bulk_metal_cohesive_energy_eV": {"r²SCAN+rVV10": 6.67, "RPBE": 5.98, "PBEsol": 7.77}, "clean_slab_in_r²SCAN+rVV10": {"work_function_eV": 5.18}, "other_runs": "Those of the lone adatom, the clean slab and the other references are in this pair's record of two atoms, and each smaller cluster's in its own.", "notes_on_the_results": {"doubts": ["With 4 Ru a learned potential gave a lower structure that came too near its periodic image, such as an endless chain, so a larger cell may hold a lower and longer shape."]}, "run_times": ["relaxations with a learned potential, and not DFT, 5 runs (88 atoms): 1 to 19 s each on one shared H100.", "search for a cluster's structures on the learned potential PET-MAD-S v1.6.0 (88 atoms): 410 s on 8 vCPUs (AMD EPYC).", "search for a cluster's structures on the learned potential PET-OMat-S v1.0.0 (88 atoms): 264 s on 8 vCPUs (AMD EPYC).", "r²SCAN+rVV10 points of a first look at a cluster, in the DFT code, 7 runs (88 atoms): 193 to 800 s each on 8 vCPUs (AMD EPYC, Intel Xeon).", "r²SCAN+rVV10 points of a first look at a cluster (first steps chosen on PET-OMat-S v1.0.0, corrected to them), in the DFT code, 4 runs (88 atoms): 165 to 514 s each on 8 vCPUs (AMD EPYC, Intel Xeon).", "r²SCAN+rVV10 points of a first look at a cluster (first steps chosen on PET-MAD-S v1.6.0, corrected to them), in the DFT code, 5 runs (88 atoms): 275 to 664 s each on 8 vCPUs (Intel Xeon).", "r²SCAN+rVV10 points that relax a cluster (first steps chosen on PET-MAD-S v1.6.0, corrected to them), in the DFT code (88 atoms): 125 s on 8 vCPUs (AMD EPYC).", "r²SCAN+rVV10 points that relax a cluster, with the search for lower states (first steps chosen on PET-MAD-S v1.6.0, corrected to them), in the DFT code (88 atoms): 525 s on 16 vCPUs (Intel Xeon).", "r²SCAN+rVV10 points that relax a cluster, with the search for lower states (first steps chosen on PET-OMat-S v1.0.0, corrected to them), in the DFT code (88 atoms): 789 s on 16 vCPUs (Intel Xeon).", "r²SCAN+rVV10 points that relax a cluster, with the search for lower states, in the DFT code (88 atoms): 693 s on 16 vCPUs (Intel Xeon).", "RPBE points that relax a cluster, with the search for lower states (first steps chosen on PET-OMat-S v1.0.0, corrected to them), in the DFT code (88 atoms): 286 s on 16 vCPUs (AMD EPYC).", "PBEsol points that relax a cluster, with the search for lower states (first steps chosen on PET-OMat-S v1.0.0, corrected to them), in the DFT code (88 atoms): 455 s on 16 vCPUs (Intel Xeon).", "r²SCAN+rVV10 single points of a cluster lifted off its slab, with the search for lower states, in the DFT code, 2 runs (4 atoms): 162 to 229 s each on 8 vCPUs (AMD EPYC).", "RPBE points that relax a cluster, with the search for lower states, in the DFT code (88 atoms): 437 s on 16 vCPUs (Intel Xeon).", "PBEsol points that relax a cluster, with the search for lower states, in the DFT code (88 atoms): 252 s on 16 vCPUs (AMD EPYC)."]}